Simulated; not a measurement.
{"material": "P4/mmm TiAl(101) on R3c BiAlO₃(11-20)", "family": "metals on semiconductors and insulators", "design": {"substrate": "BiAlO3", "film": "TiAl", "fit": 1}, "method": "One abrupt interface between two stoichiometric slabs in vacuum, at 0 K, with the film strained to the substrate. Indices are on the axes of each space group's standard setting. Each crystal was relaxed beforehand in r²SCAN+rVV10 in VASP. The learned potential PET-MAD ranked its faces and endings, and with D3 chose the arrangement, and but for magnetic metals and some other magnets set the film's thinning and inner displacements and each slab's far face, which DFT holds as they are. r²SCAN+rVV10 in our DFT code (PAW, 480 eV, dipole correction) relaxed up to 6 Å on each side of the interface, and the same atoms of each slab alone, for up to three pairs of endings. The values are those of the pair with the highest work of separation less the cost of its two cuts, which is the potential's less what the bare slabs gain in DFT. That pair's bare substrate is then looked up in a table, made once beforehand, of the slabs that this library's calculations relaxed for the same cut of that face. The lowest in the same cell and on the same k-mesh is taken, unless one on another mesh, or in a smaller cell that tiles this one, is clearly lower. Any with more paired anions is passed over. The table's slab is run as it stands, in this cell and on this k-mesh, and here it's 0.26 J/m² lower than the search's own. So the work of separation, the substrate's bare levels and the dipole are that slab's. The bare film is the search's own, and may not be its lowest. The field that carries the joined cell's band edges to the interface is still fitted with the search's own slab. Band edges are those of the unstrained bulk crystals in HSE06, plus any spin–orbit shift, lined up by the atoms' potentials in each slab's middle, and followed to the interface along any field there. The spin–orbit shifts of BiAlO₃ are HSE06's own, on that build. They're how far the whole zone's edges move, against the mean potential, when the coupling is turned on.", "check_against_measurements": {"summary": "The barriers were compared with published measurements on 249 pairs, whatever face was measured and with a pair's two barriers related by its measured gap, and were 0.45 eV off for electrons and 0.53 for holes (root mean square), with the largest misses on wide gaps. Their differences between two substrates under one metal beat predicting none, though for electrons only narrowly without the gaps of over 5 eV, but those between two metals on one substrate didn't: they were 0.44 eV off against 0.38, though 70% of those measured at 0.2 eV or more had the right sign. The works were compared with those of 62 pairs, mostly from liquid drops on ceramics or glass and then raised by 28% (the median by which the solid metals' calculated surface energies exceed their liquids' measured surface tensions), and were 0.76 J/m² too high on average, most of all on nitrides, SiC and diamond, and their differences were worse than predicting none (1.04 against 0.54 J/m²). The dipole is unchecked. Where two metals' barriers were calculated to differ by 0.65 eV or more, the measured difference was typically a third of that, so a ranking of metals is the calculation's, and may not hold in real contacts. The 25 electron barriers that were calculated at 0.6 eV or less, with 1.5 eV or more for holes, were 0.5 eV too low on average. About a fifth of the library was added after this comparison: most of its magnets, ordered alloys and semimetals, every crystal of over 24 atoms, and those with Pr, Nd or a noble gas. Eleven electron barriers with those metals, seven of them Cr's, were then 0.77 eV off, or 0.43 without Cr on BN, which was 2.2 eV too low. Three more were stopped unfinished.", "properties": {"electron barrier": {"bar": "missed, with an error in a change of substrate of 0.63 eV, against a bar of 0.40 and 1.31 for predicting no change", "least_change_taken_as_resolved": "0.65 eV"}, "hole barrier": {"bar": "missed, with an error in a change of substrate of 0.80 eV, against a bar of 0.40 and 1.71 for predicting no change", "least_change_taken_as_resolved": "0.8 eV"}}, "failed": {"a barrier's change between two metals on one substrate": "an error of 0.44 eV, against a bar of 0.40 and 0.38 for predicting no change", "work of separation": "an error in a change of 1.04 J/m², against a bar of 0.45 and 0.54 for predicting no change"}}, "known_limit": "Against measurements of liquid metals on crystals with a gap, this method's works of separation did worse than predicting no change. They are those of ideal, clean faces, and can be many times the measured ones, above all on diamond, SiC and nitrides. Our DFT code often warns that a k-mesh, which is shifted off Γ, lacks the crystal's symmetry. For 107 bulk crystals with that warning, the HSE06 gaps were within 0.1 eV of VASP's. Its effect on the slabs is untested.", "warnings": ["Nothing tests how far the two crystals would react in time, or whether this interface could be grown. Other faces, endings or oxygen contents can give very different values."], "caution": "Some of these results are doubtful; see the notes after them.", "substrate": {"formula": "BiAlO3", "space_group": "R3c", "lattice_lengths_A": [5.351, 5.351, 13.242], "face": "(11-20)", "cells_in_the_ending": 1, "outer_planes_before_relaxing": "O₂, Bi₂Al₂O at 1.4 Å, O at 1.6 Å, O₄ at 2.7 Å (the cut goes through a plane of O₄, and leaves it partly filled, with O₂)", "on_the_relaxed_bare_face": "each element's outermost atom lies at a depth of 0.0 Å for Bi, 0.3 Å for O and 1.4 Å for Al", "hse06_gap_eV": 3.56, "r2scan_rvv10_gap_without_spin_orbit_coupling_eV": 3.33, "spin_orbit_coupling_included": true, "bare_ionisation_energy_eV": 6.11, "bare_electron_affinity_eV": 2.55}, "film": {"formula": "TiAl", "space_group": "P4/mmm", "lattice_lengths_A": [2.806, 2.806, 4.061], "face": "(101)", "cells_in_the_ending": 1, "outer_planes_before_relaxing": "TiAl, TiAl at 2.3 Å", "on_the_relaxed_bare_face": "each element's outermost atom lies at a depth of 0.0 Å for Al and 0.2 Å for Ti", "note": "The lattice lengths are the unstrained crystal's, and the bare levels the strained film's.", "bare_work_function_eV": 4.36}, "fit": "6 cells of TiAl(101) on 2 of BiAlO₃(11-20), with [010] along [1-10-1], in 81.8 Å² and 200 atoms; the film is strained by +2.6% and −4.0% in the plane and +0.7% along its normal", "values": {"electron_barrier_eV": 0.7, "hole_barrier_eV": 2.85, "work_of_separation_J_per_m2": 2.73, "shortest_distance_across_A": 1.81, "interface_dipole_eV": 1.11}, "standard_errors": {"electron_barrier_eV": 0.06, "hole_barrier_eV": 0.06, "work_of_separation_J_per_m2": 0.14, "shortest_distance_across_A": 0.01, "interface_dipole_eV": 0.71}, "definitions": {"electron_barrier_eV": "The substrate's conduction edge less the Fermi level.", "hole_barrier_eV": "The Fermi level less the substrate's valence edge.", "work_of_separation_J_per_m2": "The energy to part the interface into two relaxed slabs, with the film still strained.", "shortest_distance_across_A": "The shortest distance between an atom of the substrate and one of the film.", "interface_dipole_eV": "How far joining raises the film's levels against the substrate's, from where a common vacuum level puts them.", "standard_errors": "Rough allowances for tied endings or joined cells, a field in a slab, charge in r²SCAN's bands or a semimetal's gap on the k-mesh. They aren't statistical, and leave out the method's own error."}, "search": ["the learned potential PET-MAD, with D3's dispersion, relaxed 48 placings of 3 pairs of endings, and has a work of separation of 3.07 J/m² for this one, against its own bare slabs", "BiAlO₃ ends, before relaxing and in one cell of its face, in O₂, Bi₂Al₂O at 1.4 Å, O at 1.6 Å, O₄ at 2.7 Å (the cut goes through a plane of O₄, and leaves it partly filled, with O₂)", "TiAl ends, before relaxing and in one cell of its face, in TiAl, TiAl at 2.3 Å", "TiAl's (101) is (111) on the fcc-like axes that are often used for it"], "other_endings": ["with BiAlO₃ ending in O₂, Bi₂Al₂O at 1.4 Å, O at 1.7 Å, O₄ at 2.8 Å (the cut goes through a plane of O₄, and leaves it partly filled, with O₂), the search's own cells rank 0.04 J/m² behind in the same DFT, and that pair was taken no further", "with BiAlO₃ ending in O₂, Bi₂Al₂O at 1.2 Å, O at 1.5 Å, O₄ at 2.6 Å (the cut goes through a plane of O₄, and leaves it partly filled, with O₂), the search's own cells rank 0.16 J/m² behind in the same DFT, and that pair was taken no further", "another pair of endings ties with the first, in this ranking or in the potential's alone, so its values could have come first"], "bonding": "shortest distance across 1.81 Å (Al–O, the film's atom first); contacts within 1.17 times their covalent radii and 0.7 Å of both atoms' shortest: Al–O 4.9 per nm² at 1.81–1.92 Å, Ti–O 11.0 per nm² at 2.00–2.52 Å, Ti–Bi 1.2 per nm² at 2.74 Å, Al–Bi 3.7 per nm² at 2.74–2.86 Å", "structure": {"cell_A": [[5.388, 0.0, 0.0], [0.146, 15.187, 0.0], [0.0, 0.0, 43.2]], "symbols": "O O O Bi Bi Al Al O O O O O O Bi Bi Al Al O O O O O O Bi Bi Al Al O O O O O O Bi Bi Al Al O O O O O O Bi Bi Al Al O O O O O O Bi Bi Al Al O O O O O O Bi Bi Al Al O O O O O O Bi Bi Al Al O O O O O O Bi Bi Al Al O O O O O O Bi Bi Al Al O O O O O O Bi Bi Al Al O O O O O O Bi Bi Al Al O O O O O O Bi Bi Al Al O O O O O O Bi Bi Al Al O O O Ti Al Ti Al Ti Al Ti Al Ti Al Ti Al Ti Al Ti Al Ti Al Ti Al Ti Al Ti Al Ti Al Ti Al Ti Al Ti Al Ti Al Ti Al Ti Al Ti Al Ti Al Ti Al Ti Al Ti Al Ti Al Ti Al Ti Al Ti Al Ti Al Ti Al", "substrate_atoms": 140, "positions_from_the_learned_potential_A": [[4.18, 2.32, 6.84], [4.41, 5.78, 7.0], [3.05, 0.22, 7.9], [5.23, 0.1, 7.91], [5.24, 3.9, 7.73], [3.13, 5.96, 8.34], [3.12, 2.04, 8.3], [3.18, 4.07, 8.44], [4.57, 1.87, 9.38], [1.67, 6.19, 9.36], [4.43, 6.3, 9.56], [1.84, 2.04, 9.55], [0.49, 4.06, 10.56], [2.72, 3.9, 10.86], [2.72, 0.14, 10.87], [0.31, 2.13, 10.77], [0.37, 5.93, 10.78], [0.5, 0.27, 11.11], [1.93, 5.84, 11.99], [4.39, 2.37, 12.1], [1.7, 2.36, 12.18], [4.62, 5.86, 12.29], [3.15, 0.26, 13.27], [0.06, 0.04, 13.48], [0.1, 3.84, 13.48], [3.06, 5.91, 13.48], [3.02, 2.12, 13.48], [3.19, 4.06, 13.7], [4.58, 2.07, 14.67], [1.71, 6.17, 14.75], [4.41, 6.17, 14.88], [1.89, 2.07, 14.97], [0.5, 4.06, 15.94], [2.79, 3.84, 16.16], [2.76, 0.04, 16.16], [0.33, 2.12, 16.16], [0.37, 5.91, 16.16], [0.46, 0.26, 16.37], [1.92, 5.86, 17.35], [4.37, 2.37, 17.43], [1.68, 2.37, 17.56], [4.62, 5.86, 17.64], [3.15, 0.26, 18.62], [0.06, 0.04, 18.83], [0.1, 3.84, 18.83], [3.06, 5.91, 18.83], [3.02, 2.12, 18.83], [3.19, 4.06, 19.05], [4.51, 2.03, 20.12], [1.75, 6.1, 20.13], [4.42, 6.15, 20.23], [1.82, 1.99, 20.24], [0.48, 4.05, 21.26], [2.74, 3.99, 21.4], [2.78, 0.21, 21.36], [0.33, 2.19, 21.58], [0.31, 5.94, 21.57], [0.49, 0.29, 21.78], [1.91, 5.76, 22.69], [4.5, 2.06, 23.05], [1.86, 2.41, 22.73], [4.58, 5.81, 23.0], [2.11, 0.89, 24.67], [0.18, 0.14, 23.98], [0.54, 4.24, 24.64], [3.18, 5.94, 24.02], [3.07, 2.33, 24.1], [2.93, 4.13, 24.64], [3.99, 1.76, 25.78], [3.75, 6.37, 25.8], [4.25, 9.92, 6.84], [4.49, 13.38, 7.0], [3.12, 7.82, 7.9], [5.31, 7.69, 7.91], [5.31, 11.5, 7.73], [3.2, 13.56, 8.34], [3.19, 9.63, 8.3], [3.25, 11.66, 8.44], [4.64, 9.46, 9.38], [1.74, 13.78, 9.36], [4.51, 13.9, 9.56], [1.91, 9.63, 9.55], [0.56, 11.65, 10.56], [2.8, 11.49, 10.86], [2.79, 7.73, 10.87], [0.38, 9.72, 10.77], [0.44, 13.52, 10.78], [0.57, 7.86, 11.11], [2.0, 13.43, 11.99], [4.46, 9.96, 12.1], [1.77, 9.95, 12.18], [4.69, 13.46, 12.29], [3.23, 7.85, 13.27], [0.14, 7.64, 13.48], [0.17, 11.43, 13.48], [3.13, 13.51, 13.48], [3.1, 9.71, 13.48], [3.26, 11.65, 13.7], [4.65, 9.66, 14.67], [1.78, 13.76, 14.75], [4.48, 13.76, 14.88], [1.96, 9.66, 14.97], [0.57, 11.65, 15.94], [2.87, 11.43, 16.16], [2.83, 7.64, 16.16], [0.4, 9.71, 16.16], [0.44, 13.51, 16.16], [0.53, 7.85, 16.37], [2.0, 13.46, 17.35], [4.44, 9.96, 17.43], [1.75, 9.96, 17.56], [4.69, 13.46, 17.64], [3.23, 7.85, 18.62], [0.14, 7.64, 18.83], [0.17, 11.43, 18.83], [3.13, 13.51, 18.83], [3.1, 9.71, 18.83], [3.26, 11.65, 19.05], [4.64, 9.71, 20.07], [1.86, 13.77, 20.23], [4.52, 13.79, 20.23], [1.97, 9.7, 20.33], [0.58, 11.68, 21.33], [2.86, 11.38, 21.41], [2.78, 7.66, 21.45], [0.35, 9.7, 21.62], [0.4, 13.5, 21.56], [0.58, 7.84, 21.65], [1.8, 13.69, 23.07], [4.38, 9.88, 22.8], [1.72, 9.98, 22.94], [4.48, 13.58, 22.94], [2.79, 7.81, 23.94], [0.65, 7.6, 24.63], [0.59, 11.44, 24.6], [3.19, 13.22, 24.08], [3.15, 9.64, 24.03], [2.97, 11.51, 24.65], [3.66, 9.36, 25.84], [3.6, 14.07, 25.65], [5.14, 6.74, 36.25], [1.12, 9.25, 36.36], [5.16, 10.2, 33.95], [1.1, 7.67, 33.98], [5.14, 8.59, 31.65], [1.07, 6.06, 31.65], [5.08, 7.06, 29.37], [1.1, 9.6, 29.38], [5.11, 10.41, 27.07], [1.07, 8.0, 27.33], [5.09, 1.67, 36.25], [1.07, 4.19, 36.36], [5.11, 5.14, 33.95], [1.05, 2.61, 33.98], [5.09, 3.53, 31.65], [1.02, 1.0, 31.65], [5.07, 1.95, 29.39], [1.06, 4.5, 29.37], [5.12, 5.48, 27.1], [1.05, 2.96, 27.23], [5.19, 11.8, 36.25], [1.17, 14.31, 36.36], [5.06, 0.08, 33.95], [1.15, 12.73, 33.98], [5.18, 13.66, 31.65], [1.12, 11.13, 31.65], [5.15, 12.1, 29.36], [1.15, 14.64, 29.29], [4.95, 0.45, 27.0], [1.08, 13.06, 27.1], [2.45, 6.74, 36.25], [3.82, 9.25, 36.36], [2.47, 10.2, 33.95], [3.79, 7.67, 33.98], [2.44, 8.59, 31.65], [3.76, 6.06, 31.65], [2.42, 7.0, 29.35], [3.77, 9.56, 29.33], [2.42, 10.59, 26.9], [3.69, 7.88, 26.95], [2.4, 1.67, 36.25], [3.77, 4.19, 36.36], [2.42, 5.14, 33.95], [3.74, 2.61, 33.98], [2.39, 3.53, 31.65], [3.72, 1.0, 31.65], [2.39, 1.93, 29.33], [3.74, 4.51, 29.36], [2.39, 5.41, 26.96], [3.77, 2.99, 27.13], [2.5, 11.8, 36.25], [3.86, 14.31, 36.36], [2.37, 0.08, 33.95], [3.84, 12.73, 33.98], [2.49, 13.66, 31.65], [3.81, 11.13, 31.65], [2.46, 12.09, 29.34], [3.83, 14.62, 29.27], [2.33, 0.47, 26.55], [3.81, 12.95, 27.09]], "relaxed_positions_A": [[4.18, 2.32, 6.84], [4.41, 5.78, 7.0], [3.05, 0.22, 7.9], [5.23, 0.1, 7.91], [5.24, 3.9, 7.73], [3.13, 5.96, 8.34], [3.12, 2.04, 8.3], [3.18, 4.07, 8.44], [4.57, 1.87, 9.38], [1.67, 6.19, 9.36], [4.43, 6.3, 9.56], [1.84, 2.04, 9.55], [0.49, 4.06, 10.56], [2.72, 3.9, 10.86], [2.72, 0.14, 10.87], [0.31, 2.13, 10.77], [0.37, 5.93, 10.78], [0.5, 0.27, 11.11], [1.93, 5.84, 11.99], [4.39, 2.37, 12.1], [1.7, 2.36, 12.18], [4.62, 5.86, 12.29], [3.15, 0.26, 13.27], [0.06, 0.04, 13.48], [0.1, 3.84, 13.48], [3.06, 5.91, 13.48], [3.02, 2.12, 13.48], [3.19, 4.06, 13.7], [4.58, 2.07, 14.67], [1.71, 6.17, 14.75], [4.41, 6.17, 14.88], [1.89, 2.07, 14.97], [0.5, 4.06, 15.94], [2.79, 3.84, 16.16], [2.76, 0.04, 16.16], [0.33, 2.12, 16.16], [0.37, 5.91, 16.16], [0.46, 0.26, 16.37], [1.92, 5.86, 17.35], [4.37, 2.37, 17.43], [1.68, 2.37, 17.56], [4.62, 5.86, 17.64], [3.15, 0.26, 18.62], [0.06, 0.04, 18.83], [0.1, 3.84, 18.83], [3.06, 5.91, 18.83], [3.02, 2.12, 18.83], [3.19, 4.06, 19.05], [4.53, 2.03, 20.08], [1.75, 6.09, 20.12], [4.43, 6.16, 20.19], [1.84, 2.0, 20.25], [0.44, 4.06, 21.24], [2.68, 4.0, 21.44], [2.74, 0.18, 21.39], [0.29, 2.19, 21.57], [0.27, 5.95, 21.57], [0.48, 0.28, 21.76], [1.84, 5.78, 22.7], [4.44, 2.05, 22.99], [1.78, 2.43, 22.74], [4.5, 5.93, 22.94], [2.25, 0.68, 24.46], [0.19, 0.15, 23.99], [0.48, 4.03, 24.84], [3.14, 5.9, 24.02], [3.02, 2.3, 24.07], [2.96, 4.1, 24.52], [3.88, 1.76, 25.81], [3.71, 6.36, 25.8], [4.25, 9.92, 6.84], [4.49, 13.38, 7.0], [3.12, 7.82, 7.9], [5.31, 7.69, 7.91], [5.31, 11.5, 7.73], [3.2, 13.56, 8.34], [3.19, 9.63, 8.3], [3.25, 11.66, 8.44], [4.64, 9.46, 9.38], [1.74, 13.78, 9.36], [4.51, 13.9, 9.56], [1.91, 9.63, 9.55], [0.56, 11.65, 10.56], [2.8, 11.49, 10.86], [2.79, 7.73, 10.87], [0.38, 9.72, 10.77], [0.44, 13.52, 10.78], [0.57, 7.86, 11.11], [2.0, 13.43, 11.99], [4.46, 9.96, 12.1], [1.77, 9.95, 12.18], [4.69, 13.46, 12.29], [3.23, 7.85, 13.27], [0.14, 7.64, 13.48], [0.17, 11.43, 13.48], [3.13, 13.51, 13.48], [3.1, 9.71, 13.48], [3.26, 11.65, 13.7], [4.65, 9.66, 14.67], [1.78, 13.76, 14.75], [4.48, 13.76, 14.88], [1.96, 9.66, 14.97], [0.57, 11.65, 15.94], [2.87, 11.43, 16.16], [2.83, 7.64, 16.16], [0.4, 9.71, 16.16], [0.44, 13.51, 16.16], [0.53, 7.85, 16.37], [2.0, 13.46, 17.35], [4.44, 9.96, 17.43], [1.75, 9.96, 17.56], [4.69, 13.46, 17.64], [3.23, 7.85, 18.62], [0.14, 7.64, 18.83], [0.17, 11.43, 18.83], [3.13, 13.51, 18.83], [3.1, 9.71, 18.83], [3.26, 11.65, 19.05], [4.67, 9.69, 20.02], [1.83, 13.79, 20.19], [4.5, 13.81, 20.22], [1.98, 9.7, 20.32], [0.52, 11.67, 21.29], [2.81, 11.35, 21.46], [2.77, 7.66, 21.5], [0.32, 9.7, 21.62], [0.36, 13.48, 21.57], [0.57, 7.85, 21.62], [1.76, 13.61, 22.98], [4.29, 9.83, 22.74], [1.69, 9.98, 22.89], [4.45, 13.61, 22.95], [2.71, 7.82, 23.97], [0.59, 7.63, 24.6], [0.46, 11.59, 24.78], [3.13, 13.23, 24.07], [3.1, 9.67, 24.02], [2.96, 11.5, 24.61], [3.66, 9.36, 25.86], [3.57, 14.01, 25.68], [5.14, 6.79, 36.3], [1.12, 9.3, 36.42], [5.16, 10.25, 34.0], [1.09, 7.72, 34.03], [5.13, 8.65, 31.71], [1.07, 6.12, 31.71], [5.06, 7.11, 29.4], [1.08, 9.62, 29.41], [5.09, 10.43, 27.14], [1.04, 7.99, 27.31], [5.09, 1.73, 36.3], [1.07, 4.24, 36.42], [5.11, 5.19, 34.0], [1.05, 2.66, 34.03], [5.08, 3.59, 31.71], [1.02, 1.05, 31.71], [5.08, 2.0, 29.45], [1.05, 4.54, 29.4], [5.1, 5.52, 27.12], [1.06, 2.91, 27.27], [5.19, 11.85, 36.3], [1.17, 14.37, 36.42], [5.06, 0.13, 34.0], [1.14, 12.78, 34.03], [5.18, 13.71, 31.71], [1.12, 11.18, 31.71], [5.15, 12.17, 29.42], [1.15, 14.68, 29.33], [4.96, 0.49, 27.03], [1.07, 13.08, 27.15], [2.45, 6.79, 36.3], [3.81, 9.3, 36.42], [2.46, 10.25, 34.0], [3.79, 7.72, 34.03], [2.44, 8.65, 31.71], [3.76, 6.12, 31.71], [2.41, 7.06, 29.37], [3.75, 9.6, 29.4], [2.41, 10.57, 26.89], [3.67, 7.88, 26.96], [2.4, 1.73, 36.3], [3.76, 4.24, 36.42], [2.41, 5.19, 34.0], [3.74, 2.66, 34.03], [2.39, 3.59, 31.71], [3.71, 1.05, 31.71], [2.41, 1.95, 29.36], [3.74, 4.54, 29.4], [2.41, 5.45, 27.04], [3.78, 3.0, 27.16], [2.49, 11.85, 36.3], [3.86, 14.37, 36.42], [2.37, 0.13, 34.0], [3.84, 12.78, 34.03], [2.49, 13.71, 31.71], [3.81, 11.18, 31.71], [2.45, 12.12, 29.34], [3.83, 14.65, 29.31], [2.36, 0.44, 26.45], [3.82, 12.92, 27.11]], "largest_force_eV_per_A": 0.076}, "notes_on_the_results": {"warnings": ["BiAlO₃'s bare levels, and so the dipole, are those of its partly filled plane, and may be far from a real surface's. So may the line-up, where the crystals hardly bond.", "The crystals have begun to react or mix, and the values include that. These atoms have lost at least half of their shortest bonds to their own crystal, and are bonded to the other: 1 O of BiAlO₃ (from Al to Ti).", "Alone, the slab of BiAlO₃ has rearranged, moving an atom of O by 2.3 Å. Its bare levels are that slab's, and the work is measured against it.", "The method joins the film to the table's slab again only where under 0.5 J/m² of work is left, so this joined cell is the search's own, and may not be the lowest. A lower one would have a higher work, and could have another line-up and dipole.", "The comparison with measurements had each search's own bare slabs and joined cell, so it doesn't test a work that is found this way.", "The comparison with measurements had no search of the whole zone, and took every spin–orbit shift from r²SCAN, so it doesn't test how the edges of BiAlO₃ are found here."]}, "run_times": ["structure search with the learned potential PET-MAD and D3 (200 atoms): 1,569 s on 16 vCPUs (AMD EPYC).", "r²SCAN+rVV10 potentials and edges of a bulk crystal in our DFT code (10 atoms): 5 s on 16 vCPUs (AMD EPYC).", "HSE06 band edges of a bulk crystal in our DFT code (10 atoms): 10 s on 16 vCPUs (AMD EPYC).", "r²SCAN+rVV10 relaxation of a slab in our DFT code, 7 runs (60 to 200 atoms): 100 to 2,058 s each on 16 vCPUs (AMD EPYC, Intel Xeon).", "r²SCAN+rVV10 single point of a slab in our DFT code, 7 runs (60 to 200 atoms): 26 to 393 s each on 16 vCPUs (AMD EPYC, Intel Xeon).", "r²SCAN+rVV10 single point of the table's slab in our DFT code (140 atoms): 228 s on 16 vCPUs (Intel Xeon).", "HSE06 band edges of BiAlO₃, at listed points and over the zone, in our DFT code (10 atoms): 27 s on 16 vCPUs (AMD EPYC).", "HSE06 band edges of BiAlO₃ over the zone, without and with spin–orbit coupling, each started from r²SCAN, in our DFT code (10 atoms): 549 s on 16 vCPUs (Intel Xeon)."]}